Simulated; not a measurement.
{"reaction": "Rh(EtCp)(CO)2 + NH2 → Rh(cyclo[C(CH2CH2)CHCHCHCH])(CO)2 + NH3", "what": "Abstraction in the gas: NH2 takes H from C.", "abbreviations": {"EtCp": "ethylcyclopentadienyl, C7H9"}, "about": "One reaction of two uncharged molecules in the gas. The first is a precursor for atomic layer or chemical vapour deposition, a fragment of one or the product of its earlier exchanges, and the other a co-reactant, etchant, by-product or radical that it may meet. Such reactions run where doses overlap, and are only analogues of those on a surface. The reaction was listed by rule, so the same pair may react faster in another way, and its molecules may never have been made. Each is taken as a monomer, though some, such as BH3 and many of Al's, dimerise. Formulas show which atoms are joined, and no multiple bonds.", "method": {"program": "PySCF 2.15.1, in Gaussian basis sets with density fitting. Elements beyond Kr have scalar-relativistic core potentials, and lighter ones no relativity.", "search": "The learned potential OrbMol-v2 searched each molecule's shapes, conformers and spins. It sought the path from random guesses with the bonds half made, and by drawing the free molecules together, and followed each saddle down on both sides. Isomers of one complex are taken to interconvert freely.", "structures": "The lowest few forms of each molecule and the lowest path's saddles were relaxed in ωB97X-D3(BJ), in def2-TZVP with def2-SVP on C and H. So were that path's intermediates, and the reactants' complex and the deepest one where the potential binds them by over 34 kJ/mol, in one whole spin. That functional also gave the harmonic vibrations (by finite differences), the dipoles, the Mayer bond orders and the Hirshfeld charges, whose free atoms are spherical, spin-restricted Hartree–Fock ones.", "energies": "Single points on those structures in def2-TZVPD, with no counterpoise correction. ωB97M-V is the main method, and each molecule has the spin that is lowest in it. Open shells are unrestricted, and so is a singlet saddle, pair's complex or molecule with a partly filled d shell, where ωB97X-D3(BJ) finds that lower. Those states were tested for stability only in that functional, from which the others start. The d⁰ molecules of Cr, Ru and Os were tested too, unless a doubt says otherwise, but are taken as open shells only where all four functionals prefer that by 8 kJ/mol or more, since exact exchange favours it. Other singlet molecules are restricted and untested. r²SCAN has no exact exchange, and usually puts barriers too low. Spin–orbit coupling is left out, but for the levels of free O, OH and halogen atoms, which are from separate first-order PBE0 runs in our DFT code.", "thermal_terms": "Ideal gases at 1 bar, of rigid rotors with unscaled harmonic vibrations, each in one conformer. The entropy of modes under about 100 cm⁻¹ is damped by Grimme's formula. All the methods share these terms.", "rates": "Transition-state theory from the free reactants over each saddle, with Eckart's tunnelling. That is in series with their meeting, as hard spheres 5 Å across, and with the products' parting, by detailed balance with such a meeting (or for a single product, with its falling apart at kT/h). They're forward rates, in the limit of high pressure, with any complex in a steady state. An error of 10 kJ/mol changes one eightfold at 300 °C. The shared entropies' error can be tenfold too, and isn't in the spread."}, "known_errors": ["Against measurements on small molecules, ωB97M-V missed three of our five marks. Its reaction enthalpies are off by 7 kJ/mol on average (8%) in 27 cases with no transition metal, which passed, and by 20 (24%) in 14 with one, which missed. Its 16 rates of abstraction are off threefold on average, which passed. Its 12 other rates are off twentyfold, and their changes between like cases by 106%, which missed. The worst are its only two of transition metals: Ti(NMe2)4 with NH3 is ten million times too slow, for no known reason, and Fe(CO)4 with H2, which changes spin, 20,000 times too fast. Its 20 activation energies are off by 7 kJ/mol (42%), which missed. In that order CCSD(T), which lacks that Ti case, is off by 6%, 16%, elevenfold, eightfold and 21%. Four more cases have no calculated rate. Nearly all the rates are of silanes and germanes, and none is of Mo, W, Ru, Rh or Ir, nor of an exchange between centres, a silylation, an addition to an oxo or a transfer of O.", "In 47 random cases with a rate, most of them small, a separate search from other random starts gave one over ten times higher in 1 (2%), by 300,000 times, and over ten times lower in 2.", "DFT refines only the potential's lowest saddle for a stage, unless that fails. "], "molecules": {"Rh(EtCp)(CO)2": {"spin": "singlet", "reacting_bonds": ["C–H 1.10 Å, order 0.97"], "charges_e": ["Rh +0.21", "C -0.12"], "dipole_D": 2.66, "symmetry_number": 1}, "NH2": {"spin": "doublet", "dipole_D": 1.95, "symmetry_number": 2}, "Rh(cyclo[C(CH2CH2)CHCHCHCH])(CO)2": {"spin": "doublet", "charges_e": ["Rh +0.21"], "dipole_D": 2.63, "symmetry_number": 1}, "NH3": {"spin": "singlet", "reacting_bonds": ["N–H 1.01 Å, order 1.00"], "charges_e": ["N -0.33"], "dipole_D": 1.7, "symmetry_number": 3}}, "reaction_enthalpy_at_298_K_kJ_mol": {"ωB97M-V": -23.9, "PW6B95-D3(BJ)": -23.6, "PBE0-D3(BJ)": -25.8, "r²SCAN-D4": -27.6, "range": "4.0 kJ/mol, 16% of their mean size", "signs": "agree"}, "of_which_zero_point_kJ_mol": 0.0, "reaction_entropy_at_298_K_J_mol_K": 7.5, "ωB97M-V_reaction_free_energy_at_1_bar_kJ_mol": {"100 °C": -26.8, "200 °C": -27.9, "300 °C": -29.0, "400 °C": -30.3}, "paths": [{"whole_spin": "doublet", "tries": 224, "path": "The lowest found. A lower one may exist.", "stages": [{"saddle_between": "the reactants' complex and the products' complex, by descents on the potential, whose saddle is like this one", "imaginary_mode_cm-1": "1843i", "enthalpy_over_the_free_reactants_at_298_K_kJ_mol": {"ωB97M-V": 30.5, "PW6B95-D3(BJ)": 21.6, "PBE0-D3(BJ)": 14.1, "r²SCAN-D4": 8.9, "range": "21.6 kJ/mol, 115% of their mean size", "signs": "agree"}, "of_which_zero_point_kJ_mol": -1.6, "entropy_at_298_K_J_mol_K": -150.6, "parting": ["C–H 1.31 Å, order 0.57"], "forming": ["N–H 1.29 Å, order 0.52"], "charge_on_the_first_reactants_atoms_e": 0.06, "spin_on_them": 0.49, "structure_Å": "Rh 0.00 0.00 0.00; C -2.40 -1.83 -2.03; H -1.36 -1.68 -2.36; H -2.31 -2.72 -1.08; H -3.01 -2.32 -2.81; C -3.04 -0.60 -1.43; H -3.18 0.15 -2.23; H -4.06 -0.85 -1.07; C -2.28 0.05 -0.31; C -1.81 1.37 -0.26; H -1.90 2.12 -1.05; C -1.18 1.59 1.03; H -0.75 2.53 1.37; C -1.33 0.41 1.81; H -1.00 0.26 2.83; C -1.91 -0.58 0.95; H -2.14 -1.61 1.21; C 0.76 -1.67 -0.33; O 1.19 -2.71 -0.52; C 1.54 0.88 -0.58; O 2.48 1.43 -0.94; N -2.21 -3.68 -0.22; H -1.25 -3.99 -0.42; H -2.80 -4.38 -0.67"}], "lowest_complexes_found": [{"what": "the reactants' complex", "enthalpy_over_the_free_reactants_at_298_K_kJ_mol": {"ωB97M-V": -10.2, "PW6B95-D3(BJ)": -14.6, "PBE0-D3(BJ)": -12.7, "r²SCAN-D4": -17.9, "range": "7.7 kJ/mol, 56% of their mean size", "signs": "agree"}, "entropy_at_298_K_J_mol_K": -127.1, "parting": ["C–H 1.10 Å, order 0.97"], "forming": ["N–H 2.67 Å, order 0.00"], "other_bonds_between_the_two": ["Rh–N 2.93 Å, order 0.16"], "charge_on_the_first_reactants_atoms_e": 0.09, "spin_on_them": 0.16}]}], "rates": {"°C": [100, 200, 300, 400], "log10_rate_constant_cm3_per_molecule_and_s": {"ωB97M-V": [-17.6, -16.9, -16.4, -15.9], "PW6B95-D3(BJ)": [-16.4, -15.9, -15.6, -15.2], "PBE0-D3(BJ)": [-15.5, -15.2, -14.9, -14.7], "r²SCAN-D4": [-14.9, -14.7, -14.5, -14.3], "range": [2.7, 2.2, 1.9, 1.6]}, "ωB97M-V_log10_chance_per_collision": [-8.3, -7.7, -7.2, -6.8], "ωB97M-V_limited_at_300_°C_by": "a saddle", "ωB97M-V_tunnelling_factor_at_the_highest_saddle": [10.0, 4.1, 2.6, 2.0]}, "run_times": ["search over shapes, conformers and spins, with the learned potential OrbMol-v2, 4 runs (3 to 21 atoms): 9 to 160 s each on 4 vCPUs (AMD EPYC).", "ωB97X-D3(BJ) relaxations and vibrations, and single points in four functionals, in PySCF (21 atoms): 4,668 s on 8 vCPUs (AMD EPYC).", "ωB97X-D3(BJ) relaxations and vibrations, and single points in four functionals, in PySCF, 2 runs (3 to 4 atoms): 12 to 16 s each on 4 vCPUs (AMD EPYC).", "ωB97X-D3(BJ) relaxations and vibrations, and single points in four functionals, in PySCF (20 atoms): 4,355 s on 16 vCPUs (AMD EPYC).", "search for a reaction's path, with the learned potential OrbMol-v2, 2 runs (24 atoms): 495 to 1,184 s each on 16 vCPUs (AMD EPYC, Intel Xeon).", "ωB97X-D3(BJ) saddle search and vibrations, and single points in four functionals, in PySCF (24 atoms): 3,791 s on 16 vCPUs (AMD EPYC).", "ωB97X-D3(BJ) relaxation of a complex, its vibrations, and single points in four functionals, in PySCF (24 atoms): 4,758 s on 16 vCPUs (AMD EPYC)."]}